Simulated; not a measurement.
{"material": "Pnnm FeAs₂(101) on Fd-3m Ge(110)", "family": "junctions of semiconductors and insulators", "design": {"substrate": "Ge", "film": "FeAs2", "fit": 1}, "method": "One abrupt interface between two stoichiometric slabs in vacuum, at 0 K, with the film strained to the substrate. Indices are on the axes of each space group's standard setting. Each crystal was relaxed beforehand in r²SCAN+rVV10 in VASP. The learned potential PET-MAD ranked its faces and endings, and with D3 chose the arrangement, and but for magnetic metals and some other magnets set the film's thinning and inner displacements and each slab's far face, which DFT holds as they are. r²SCAN+rVV10 in our DFT code (PAW, 480 eV, dipole correction) relaxed up to 6 Å on each side of the interface, and the same atoms of each slab alone, for up to three pairs of endings. The values are those of the pair with the highest work of separation less the cost of its two cuts, which is the potential's less what the bare slabs gain in DFT. Band edges are those of the unstrained bulk crystals in HSE06, plus any spin–orbit shift from r²SCAN in VASP, lined up by the atoms' potentials in each slab's middle, and followed to the interface along any field there.", "check_against_measurements": {"summary": "The valence offsets were compared with published measurements on 103 pairs, whatever face was measured, and the conduction offsets on 40, many of them derived from measured gaps. They were 0.91 and 0.93 eV off (root mean square). Half of the valence offsets were within 0.38 eV, but 19 missed by over 1 eV, and the worst by 3.9 eV. Sorted afterwards, those with a face that is said to be made neutral by a partly filled plane, or with a warning of a field, did no better than predicting no change, and those with a gap of over 6 eV were about 1.2 eV off. The work and the dipole are unchecked. About a fifth of the library was added after this comparison: most of its magnets, ordered alloys and semimetals, every crystal of over 24 atoms, and those with Pr, Nd or a noble gas.", "properties": {"valence offset": {"bar": "missed, with a mean error in a change of 0.92 eV, against a bar of 0.35 and 1.76 for predicting no change", "least_change_taken_as_resolved": "0.95 eV"}, "conduction offset": {"bar": "missed, with a mean error in a change of 0.70 eV, against a bar of 0.35 and 1.42 for predicting no change", "least_change_taken_as_resolved": "0.95 eV"}}}, "known_limit": "Our DFT code often warns that a k-mesh, which is shifted off Γ, lacks the crystal's symmetry. For 107 bulk crystals with that warning, the HSE06 gaps were within 0.1 eV of VASP's. Its effect on the slabs is untested.", "warnings": ["FeAs₂ is taken to have no magnetic order, and so has no spin here, whether or not r²SCAN would give it a moment.", "Nothing tests how far the two crystals would react in time, or whether this interface could be grown. Other faces, endings or oxygen contents can give very different values."], "caution": "Some of these results are doubtful; see the notes after them.", "substrate": {"formula": "Ge", "space_group": "Fd-3m", "lattice_lengths_A": [5.658, 5.658, 5.658], "face": "(110)", "cells_in_the_ending": 1, "outer_planes_before_relaxing": "Ge₂, Ge₂ at 2.0 Å", "hse06_gap_eV": 0.67, "r2scan_rvv10_gap_without_spin_orbit_coupling_eV": 0.44, "spin_orbit_coupling_included": true, "bare_ionisation_energy_eV": 4.73, "bare_electron_affinity_eV": 4.06}, "film": {"formula": "FeAs2", "space_group": "Pnnm", "lattice_lengths_A": [5.241, 5.952, 2.864], "face": "(101)", "cells_in_the_ending": 1, "outer_planes_before_relaxing": "As₂, Fe₂ at 0.4 Å, As₂ at 0.9 Å, As₂ at 2.5 Å", "on_the_relaxed_bare_face": "each element's outermost atom lies at a depth of 0.0 Å for As and 0.5 Å for Fe", "note": "The lattice lengths are the unstrained crystal's, and the bare levels the strained film's.", "hse06_gap_eV": 1.32, "r2scan_rvv10_gap_without_spin_orbit_coupling_eV": 0.52, "spin_orbit_coupling_included": true, "bare_ionisation_energy_eV": 5.42, "bare_electron_affinity_eV": 4.1}, "fit": "2 cells of FeAs₂(101) on 3 of Ge(110), with [010] along [001], in 67.9 Å² and 180 atoms; the film is strained by +0.5% and −4.9% in the plane and +0.7% along its normal", "values": {"valence_offset_eV": -0.62, "conduction_offset_eV": 0.03, "work_of_separation_J_per_m2": 2.0, "shortest_distance_across_A": 2.41, "interface_dipole_eV": 0.07, "alignment": "between types I and II, as the two conduction edges are nearly level"}, "standard_errors": {}, "definitions": {"valence_offset_eV": "The film's valence edge less the substrate's.", "conduction_offset_eV": "The film's conduction edge less the substrate's.", "work_of_separation_J_per_m2": "The energy to part the interface into two relaxed slabs, with the film still strained.", "shortest_distance_across_A": "The shortest distance between an atom of the substrate and one of the film.", "interface_dipole_eV": "How far joining raises the film's levels against the substrate's, from where a common vacuum level puts them."}, "search": ["the learned potential PET-MAD, with D3's dispersion, relaxed 32 placings, and has a work of separation of 2.01 J/m² for this one", "Ge ends, before relaxing and in one cell of its face, in Ge₂, Ge₂ at 2.0 Å", "FeAs₂ ends, before relaxing and in one cell of its face, in As₂, Fe₂ at 0.4 Å, As₂ at 0.9 Å, As₂ at 2.5 Å", "the far face of Ge, away from the interface, is capped with hydrogen, which the count of atoms includes"], "other_endings": [], "bonding": "shortest distance across 2.41 Å (Fe–Ge, the film's atom first); contacts within 1.17 times their covalent radii and 0.7 Å of both atoms' shortest: Fe–Ge 4.4 per nm² at 2.41–2.73 Å, As–Ge 4.4 per nm² at 2.48–2.58 Å", "structure": {"cell_A": [[0.0, 5.658, 0.0], [-12.002, 0.0, 0.0], [0.0, 0.0, 57.6]], "symbols": "Ge Ge Ge Ge Ge Ge Ge Ge Ge Ge Ge Ge Ge Ge Ge Ge Ge Ge Ge Ge Ge Ge H H Ge Ge Ge Ge Ge Ge Ge Ge Ge Ge Ge Ge Ge Ge Ge Ge Ge Ge Ge Ge Ge Ge H H Ge Ge Ge Ge Ge Ge Ge Ge Ge Ge Ge Ge Ge Ge Ge Ge Ge Ge Ge Ge Ge Ge H H As As Fe Fe As As As As Fe Fe As As As As Fe Fe As As As As Fe Fe As As As As Fe Fe As As As As Fe Fe As As As As Fe Fe As As As As Fe Fe As As As As Fe Fe As As As As Fe Fe As As As As Fe Fe As As As As Fe Fe As As As As Fe Fe As As As As Fe Fe As As As As Fe Fe As As As As Fe Fe As As As As Fe Fe As As As As Fe Fe As As", "substrate_atoms": 72, "positions_from_the_learned_potential_A": [[-6.0, 4.23, 7.93], [-8.0, 2.85, 7.93], [-8.0, 1.42, 9.91], [-6.0, 0.0, 9.91], [-6.0, 4.25, 11.91], [-8.0, 2.83, 11.91], [-8.0, 1.41, 13.91], [-6.0, 5.66, 13.91], [-6.0, 4.24, 15.91], [-8.0, 2.83, 15.91], [-8.0, 1.41, 17.91], [-6.0, 0.0, 17.91], [-6.0, 4.24, 19.91], [-8.0, 2.83, 19.91], [-8.0, 1.41, 21.91], [-6.0, 5.66, 21.91], [-5.99, 4.22, 23.87], [-8.02, 2.87, 23.86], [-7.99, 1.51, 25.86], [-6.02, 0.06, 25.78], [-5.81, 4.36, 27.77], [-7.89, 2.97, 27.87], [-6.0, 5.14, 6.69], [-7.99, 1.94, 6.69], [-2.0, 4.23, 7.93], [-4.0, 2.85, 7.93], [-4.0, 1.42, 9.91], [-2.0, 0.0, 9.91], [-2.0, 4.25, 11.91], [-4.0, 2.83, 11.91], [-4.0, 1.41, 13.91], [-2.0, 5.66, 13.91], [-2.0, 4.24, 15.91], [-4.0, 2.83, 15.91], [-4.0, 1.41, 17.91], [-2.0, 0.0, 17.91], [-2.0, 4.24, 19.91], [-4.0, 2.83, 19.91], [-4.0, 1.41, 21.91], [-2.0, 5.66, 21.91], [-1.99, 4.26, 23.95], [-3.97, 2.81, 23.94], [-3.99, 1.34, 25.92], [-2.02, 5.54, 26.05], [-2.1, 4.07, 28.09], [-4.15, 2.59, 28.03], [-2.0, 5.14, 6.69], [-3.99, 1.94, 6.69], [-10.0, 4.23, 7.93], [-12.0, 2.85, 7.93], [-12.0, 1.42, 9.91], [-10.0, 0.0, 9.91], [-10.0, 4.25, 11.91], [-12.0, 2.83, 11.91], [0.0, 1.41, 13.91], [-10.0, 5.66, 13.91], [-10.0, 4.24, 15.91], [0.0, 2.83, 15.91], [0.0, 1.41, 17.91], [-10.0, 0.0, 17.91], [-10.0, 4.24, 19.91], [0.0, 2.83, 19.91], [0.0, 1.41, 21.91], [-10.0, 5.66, 21.91], [-10.03, 4.26, 23.92], [-0.02, 2.79, 23.97], [-0.04, 1.36, 26.0], [-9.98, 0.08, 25.88], [-10.02, 4.3, 27.84], [-11.98, 2.74, 28.04], [-10.0, 5.14, 6.69], [-11.99, 1.94, 6.69], [-1.32, 4.08, 50.91], [-4.32, 2.85, 50.91], [-0.41, 2.09, 50.43], [-3.41, 4.84, 50.43], [-11.54, 5.65, 50.24], [-2.54, 1.28, 50.24], [-2.67, 4.11, 48.42], [-11.67, 2.82, 48.42], [-1.83, 2.04, 47.96], [-4.83, 4.89, 47.96], [-0.96, 5.65, 47.55], [-3.96, 1.27, 47.54], [-4.03, 4.11, 45.92], [-1.03, 2.82, 45.92], [-3.19, 2.05, 45.46], [-0.19, 4.88, 45.46], [-2.35, 5.64, 45.0], [-5.36, 1.28, 45.0], [-5.41, 4.11, 43.39], [-2.41, 2.82, 43.39], [-4.57, 2.05, 42.93], [-1.57, 4.88, 42.93], [-3.73, 5.64, 42.47], [-0.74, 1.28, 42.47], [-0.79, 4.11, 40.86], [-3.79, 2.82, 40.86], [-11.95, 2.05, 40.4], [-2.95, 4.88, 40.4], [-5.11, 5.64, 39.94], [-2.12, 1.28, 39.94], [-2.17, 4.11, 38.33], [-5.17, 2.82, 38.33], [-1.33, 2.05, 37.87], [-4.33, 4.88, 37.87], [-0.49, 5.64, 37.41], [-3.5, 1.28, 37.41], [-3.55, 4.11, 35.8], [-0.54, 2.82, 35.8], [-2.71, 2.05, 35.34], [-11.71, 4.88, 35.34], [-1.87, 5.64, 34.88], [-4.88, 1.28, 34.88], [-4.91, 4.11, 33.27], [-1.91, 2.82, 33.28], [-4.06, 2.05, 32.84], [-1.06, 4.88, 32.83], [-3.23, 5.64, 32.36], [-0.22, 1.29, 32.37], [-0.3, 4.12, 30.71], [-3.28, 2.85, 30.72], [-5.38, 2.03, 30.32], [-2.44, 4.92, 30.32], [-4.67, 5.6, 29.73], [-1.59, 1.26, 29.96], [-7.32, 4.08, 50.91], [-10.32, 2.85, 50.91], [-6.41, 2.09, 50.43], [-9.41, 4.84, 50.43], [-5.54, 5.65, 50.24], [-8.54, 1.28, 50.24], [-8.67, 4.11, 48.42], [-5.67, 2.82, 48.42], [-7.84, 2.04, 47.96], [-10.83, 4.89, 47.96], [-6.96, 5.65, 47.55], [-9.96, 1.27, 47.54], [-10.03, 4.11, 45.92], [-7.03, 2.82, 45.92], [-9.19, 2.05, 45.46], [-6.19, 4.88, 45.46], [-8.35, 5.64, 45.0], [-11.36, 1.28, 45.0], [-11.41, 4.11, 43.39], [-8.41, 2.82, 43.39], [-10.57, 2.05, 42.93], [-7.57, 4.88, 42.93], [-9.73, 5.64, 42.47], [-6.74, 1.28, 42.47], [-6.79, 4.11, 40.86], [-9.79, 2.82, 40.86], [-5.95, 2.05, 40.4], [-8.95, 4.88, 40.4], [-11.11, 5.64, 39.94], [-8.12, 1.28, 39.94], [-8.17, 4.11, 38.33], [-11.17, 2.82, 38.33], [-7.33, 2.05, 37.87], [-10.33, 4.88, 37.87], [-6.49, 5.64, 37.41], [-9.5, 1.28, 37.41], [-9.55, 4.11, 35.8], [-6.54, 2.82, 35.8], [-8.71, 2.05, 35.34], [-5.71, 4.88, 35.34], [-7.87, 5.64, 34.88], [-10.88, 1.28, 34.88], [-10.91, 4.12, 33.27], [-7.91, 2.81, 33.27], [-10.07, 2.05, 32.83], [-7.06, 4.88, 32.83], [-9.21, 5.65, 32.34], [-6.21, 1.28, 32.33], [-6.31, 4.08, 30.73], [-9.32, 2.82, 30.72], [-11.47, 2.04, 30.31], [-8.46, 4.9, 30.31], [-10.6, 0.0, 29.82], [-7.59, 1.35, 29.73]], "relaxed_positions_A": [[-6.0, 4.23, 7.93], [-8.0, 2.85, 7.93], [-8.0, 1.42, 9.91], [-6.0, 0.0, 9.91], [-6.0, 4.25, 11.91], [-8.0, 2.83, 11.91], [-8.0, 1.41, 13.91], [-6.0, 5.66, 13.91], [-6.0, 4.24, 15.91], [-8.0, 2.83, 15.91], [-8.0, 1.41, 17.91], [-6.0, 0.0, 17.91], [-6.0, 4.24, 19.91], [-8.0, 2.83, 19.91], [-8.0, 1.41, 21.91], [-6.0, 5.66, 21.91], [-5.99, 4.22, 23.87], [-8.0, 2.86, 23.86], [-7.97, 1.5, 25.86], [-6.0, 0.04, 25.79], [-5.77, 4.3, 27.75], [-7.88, 2.96, 27.87], [-6.0, 5.14, 6.69], [-7.99, 1.94, 6.69], [-2.0, 4.23, 7.93], [-4.0, 2.85, 7.93], [-4.0, 1.42, 9.91], [-2.0, 0.0, 9.91], [-2.0, 4.25, 11.91], [-4.0, 2.83, 11.91], [-4.0, 1.41, 13.91], [-2.0, 5.66, 13.91], [-2.0, 4.24, 15.91], [-4.0, 2.83, 15.91], [-4.0, 1.41, 17.91], [-2.0, 0.0, 17.91], [-2.0, 4.24, 19.91], [-4.0, 2.83, 19.91], [-4.0, 1.41, 21.91], [-2.0, 5.66, 21.91], [-1.98, 4.25, 23.94], [-3.96, 2.82, 23.93], [-3.97, 1.34, 25.9], [-2.01, 5.53, 26.03], [-2.05, 4.08, 28.1], [-4.09, 2.57, 28.01], [-2.0, 5.14, 6.69], [-3.99, 1.94, 6.69], [-10.0, 4.23, 7.93], [-12.0, 2.85, 7.93], [-12.0, 1.42, 9.91], [-10.0, 0.0, 9.91], [-10.0, 4.25, 11.91], [-12.0, 2.83, 11.91], [0.0, 1.41, 13.91], [-10.0, 5.66, 13.91], [-10.0, 4.24, 15.91], [0.0, 2.83, 15.91], [0.0, 1.41, 17.91], [-10.0, 0.0, 17.91], [-10.0, 4.24, 19.91], [0.0, 2.83, 19.91], [0.0, 1.41, 21.91], [-10.0, 5.66, 21.91], [-10.01, 4.25, 23.91], [-0.01, 2.79, 23.96], [-0.03, 1.37, 26.0], [-9.96, 0.08, 25.87], [-10.01, 4.3, 27.82], [-11.92, 2.75, 28.05], [-10.0, 5.14, 6.69], [-11.99, 1.94, 6.69], [-1.35, 4.1, 50.94], [-4.35, 2.86, 50.93], [-0.44, 2.11, 50.45], [-3.44, 4.85, 50.46], [-11.57, 5.67, 50.27], [-2.57, 1.29, 50.26], [-2.7, 4.12, 48.45], [-11.7, 2.83, 48.45], [-1.86, 2.06, 47.98], [-4.86, 4.9, 47.98], [-0.99, 5.67, 47.57], [-3.99, 1.29, 47.57], [-4.06, 4.13, 45.94], [-1.06, 2.83, 45.95], [-3.22, 2.06, 45.49], [-0.22, 4.89, 45.49], [-2.38, 5.66, 45.03], [-5.39, 1.3, 45.02], [-5.44, 4.13, 43.41], [-2.44, 2.83, 43.42], [-4.6, 2.06, 42.96], [-1.6, 4.89, 42.96], [-3.76, 5.66, 42.5], [-0.77, 1.3, 42.49], [-0.82, 4.13, 40.88], [-3.82, 2.83, 40.89], [-11.98, 2.06, 40.43], [-2.98, 4.89, 40.43], [-5.14, 5.66, 39.97], [-2.15, 1.3, 39.96], [-2.2, 4.13, 38.35], [-5.2, 2.83, 38.36], [-1.36, 2.06, 37.9], [-4.36, 4.89, 37.9], [-0.52, 5.66, 37.44], [-3.53, 1.3, 37.43], [-3.58, 4.13, 35.82], [-0.57, 2.83, 35.83], [-2.74, 2.06, 35.37], [-11.74, 4.89, 35.37], [-1.9, 5.66, 34.91], [-4.91, 1.3, 34.9], [-4.96, 4.13, 33.29], [-1.95, 2.83, 33.3], [-4.1, 2.07, 32.84], [-1.1, 4.89, 32.85], [-3.26, 5.66, 32.37], [-0.25, 1.29, 32.41], [-0.33, 4.12, 30.72], [-3.31, 2.87, 30.77], [-5.39, 2.03, 30.35], [-2.44, 4.94, 30.32], [-4.67, 5.61, 29.67], [-1.59, 1.27, 30.0], [-7.35, 4.1, 50.94], [-10.35, 2.86, 50.93], [-6.44, 2.11, 50.45], [-9.44, 4.85, 50.46], [-5.57, 5.67, 50.27], [-8.57, 1.29, 50.26], [-8.7, 4.12, 48.45], [-5.7, 2.83, 48.45], [-7.87, 2.06, 47.98], [-10.86, 4.9, 47.98], [-6.99, 5.67, 47.57], [-9.99, 1.29, 47.57], [-10.06, 4.13, 45.94], [-7.06, 2.83, 45.95], [-9.22, 2.06, 45.49], [-6.22, 4.89, 45.49], [-8.38, 5.66, 45.03], [-11.39, 1.3, 45.02], [-11.44, 4.13, 43.41], [-8.44, 2.83, 43.42], [-10.6, 2.06, 42.96], [-7.6, 4.89, 42.96], [-9.76, 5.66, 42.5], [-6.77, 1.3, 42.49], [-6.82, 4.13, 40.88], [-9.82, 2.83, 40.89], [-5.98, 2.06, 40.43], [-8.98, 4.89, 40.43], [-11.14, 5.66, 39.97], [-8.15, 1.3, 39.96], [-8.2, 4.13, 38.35], [-11.2, 2.83, 38.36], [-7.36, 2.06, 37.9], [-10.36, 4.89, 37.9], [-6.52, 5.66, 37.44], [-9.53, 1.3, 37.43], [-9.58, 4.13, 35.82], [-6.58, 2.83, 35.83], [-8.74, 2.06, 35.37], [-5.74, 4.89, 35.37], [-7.9, 5.66, 34.91], [-10.91, 1.3, 34.9], [-10.95, 4.12, 33.29], [-7.95, 2.82, 33.28], [-10.11, 2.06, 32.86], [-7.11, 4.89, 32.85], [-9.26, 5.65, 32.39], [-6.25, 1.3, 32.35], [-6.36, 4.1, 30.74], [-9.36, 2.81, 30.74], [-11.5, 2.04, 30.33], [-8.48, 4.9, 30.4], [-10.6, -0.0, 29.83], [-7.61, 1.36, 29.74]], "largest_force_eV_per_A": 0.059}, "notes_on_the_results": {"warnings": ["Alone, the slab of FeAs₂ has states deep in its gap, as a face that isn't fully reconstructed does. Its bare levels, the dipole and the work may therefore be far from a real surface's, and so may the line-up where the crystals hardly bond.", "The joined cell has next to no gap in r²SCAN, so the offsets depend on how the states there are filled."]}, "run_times": ["structure search with the learned potential PET-MAD and D3 (180 atoms): 503 s on 16 vCPUs (AMD EPYC).", "r²SCAN+rVV10 potentials and edges of a bulk crystal in our DFT code, 2 runs (2 to 6 atoms): 3 to 11 s each on 16 vCPUs (AMD EPYC).", "HSE06 band edges of a bulk crystal in our DFT code, 2 runs (2 to 6 atoms): 4 to 8 s each on 16 vCPUs (AMD EPYC).", "r²SCAN+rVV10 relaxation of a slab in our DFT code, 3 runs (72 to 180 atoms): 260 to 1,121 s each on 16 vCPUs (AMD EPYC, Intel Xeon).", "r²SCAN+rVV10 single point of a slab in our DFT code, 3 runs (72 to 180 atoms): 41 to 333 s each on 16 vCPUs (AMD EPYC, Intel Xeon)."]}